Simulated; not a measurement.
{"series": "Adsorption of the hydrides of C, N, O and F on β-Si₃N₄(10-10) with 4.5 NH₂ and 4.5 NH per nm²", "what_changes": "the element", "about": "These values are gathered from the members' own records, and the series may have further members that aren't given here. A pair of members is compared in the methods that have both. The methods disagree on it if two put it in opposite orders, each by more than any stated margin, and it's otherwise too close to tell if one is within that margin. Signs are counted likewise. A percentage is null where the mean size is within the margin. Agreement between methods doesn't show that they're right.", "quantities": [{"quantity": "adsorption energy, in eV", "methods_and_checks": ["Plane-wave PAW DFT, with one adsorbate in a periodic slab's cell. A learned potential proposed the poses, r²SCAN+rVV10 relaxed the best, and the other functionals took its lowest structure, which they relaxed again on metals and left as it was elsewhere, so another form may be lower in them. Each value is for the lowest structure found in which the adsorbate stays whole, counted from the clean slab and the free adsorbate, and is negative for binding. A member that reacted in every start, or in effect in its lowest structure, is missing. Reactions weren't searched for and no barrier was calculated, so a member with no remark on a lower product may be only metastable too. Members can also differ in their cell, as each one's coverage shows, and unlike surfaces in their slab's thickness and in how fully they're ended."], "members": [{"member": "CH4", "note": "0.8 per nm²; no bond to the surface; its class is unchecked against measurements", "r²SCAN+rVV10": -0.2, "rev-vdW-DF2": -0.19, "RPBE-D3": -0.23, "HSE06-D3": -0.23, "ωB97M-V": -0.22}, {"member": "NH3", "note": "0.8 per nm²; hydrogen-bonded; its class is unchecked against measurements", "r²SCAN+rVV10": -0.4, "rev-vdW-DF2": -0.38, "RPBE-D3": -0.39, "HSE06-D3": -0.43, "ωB97M-V": -0.38}, {"member": "H2O", "note": "0.8 per nm²; hydrogen-bonded; its class is unchecked against measurements", "r²SCAN+rVV10": -0.6, "rev-vdW-DF2": -0.57, "RPBE-D3": -0.55, "HSE06-D3": -0.59, "ωB97M-V": -0.54}, {"member": "HF", "note": "0.8 per nm²; hydrogen-bonded; its class is unchecked against measurements", "r²SCAN+rVV10": -0.87, "rev-vdW-DF2": -0.83, "RPBE-D3": -0.76, "HSE06-D3": -0.79, "ωB97M-V": -0.73}], "agreement": {"margin": 0.05, "all methods": {"on_each_member's_sign": {"agree": 4, "disagree": 0}, "on_each_pair's_order": {"agree": 6, "disagree": 0}}, "rev-vdW-DF2 against r²SCAN+rVV10": {"on_each_member's_sign": {"agree": 4, "disagree": 0}, "on_each_pair's_order": {"agree": 6, "disagree": 0}, "mean_difference": 0.025, "mean_absolute_difference_as_percent_of_the_mean_size": 4.8, "mean_absolute_difference_in_changes_between_members_as_percent_of_their_mean_size": 4.5}, "RPBE-D3 against r²SCAN+rVV10": {"on_each_member's_sign": {"agree": 4, "disagree": 0}, "on_each_pair's_order": {"agree": 6, "disagree": 0}, "mean_difference": 0.035, "mean_absolute_difference_as_percent_of_the_mean_size": 9.7, "mean_absolute_difference_in_changes_between_members_as_percent_of_their_mean_size": 20.8}, "HSE06-D3 against r²SCAN+rVV10": {"on_each_member's_sign": {"agree": 4, "disagree": 0}, "on_each_pair's_order": {"agree": 6, "disagree": 0}, "mean_difference": 0.0075, "mean_absolute_difference_as_percent_of_the_mean_size": 7.2, "mean_absolute_difference_in_changes_between_members_as_percent_of_their_mean_size": 16.7}, "ωB97M-V against r²SCAN+rVV10": {"on_each_member's_sign": {"agree": 4, "disagree": 0}, "on_each_pair's_order": {"agree": 6, "disagree": 0}, "mean_difference": 0.05, "mean_absolute_difference_as_percent_of_the_mean_size": 11.6, "mean_absolute_difference_in_changes_between_members_as_percent_of_their_mean_size": 23.5}}}]}